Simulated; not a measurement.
{"series": "Adsorption of W(CO)6 on the bare nonpolar faces of hexagonal semiconductors", "what_changes": "the compound", "about": "These values are gathered from the members' own records, and the series may have further members that aren't given here. A pair of members is compared in the methods that have both. The methods disagree on it if two put it in opposite orders, each by more than any stated margin, and it's otherwise too close to tell if one is within that margin. Signs are counted likewise. A percentage is null where the mean size is within the margin. Agreement between methods doesn't show that they're right.", "quantities": [{"quantity": "adsorption energy, in eV", "methods_and_checks": ["Plane-wave PAW DFT, with one adsorbate in a periodic slab's cell. A learned potential proposed the poses, r²SCAN+rVV10 relaxed the best, and the other functionals took its lowest structure, which they relaxed again on metals and left as it was elsewhere, so another form may be lower in them. Each value is for the lowest structure found in which the adsorbate stays whole, counted from the clean slab and the free adsorbate, and is negative for binding. A member that reacted in every start, or in effect in its lowest structure, is missing. Reactions weren't searched for and no barrier was calculated, so a member with no remark on a lower product may be only metastable too. Members can also differ in their cell, as each one's coverage shows, and unlike surfaces in their slab's thickness and in how fully they're ended."], "members": [{"member": "bare AlN(10-10)", "note": "1.1 per nm²; C bonded to the surface's N at 1.35 Å, with 1 Al–N bond of the slab opened; the search also met a lower product of a reaction, at -6.17 eV in r²SCAN+rVV10; its class is unchecked against measurements", "r²SCAN+rVV10": -4.02, "rev-vdW-DF2": -3.51, "RPBE-D3": -3.02, "HSE06-D3": -4.12, "ωB97M-V": -3.56}, {"member": "bare GaN(10-10)", "note": "1.0 per nm²; C bonded to the surface's N at 1.38 Å; the search also met a lower product of a reaction, at -4.16 eV in r²SCAN+rVV10; its class is unchecked against measurements", "r²SCAN+rVV10": -2.23, "rev-vdW-DF2": -1.81, "RPBE-D3": -1.5, "HSE06-D3": -2.35, "ωB97M-V": -2.27}, {"member": "bare wurtzite ZnO(10-10)", "note": "0.7 per nm²; C bonded to the surface's O at 1.37 Å; its class is unchecked against measurements", "r²SCAN+rVV10": -1.55, "rev-vdW-DF2": -1.1, "RPBE-D3": -0.92, "HSE06-D3": -1.56, "ωB97M-V": -1.52}], "agreement": {"margin": 0.05, "all methods": {"on_each_member's_sign": {"agree": 3, "disagree": 0}, "on_each_pair's_order": {"agree": 3, "disagree": 0}}, "rev-vdW-DF2 against r²SCAN+rVV10": {"on_each_member's_sign": {"agree": 3, "disagree": 0}, "on_each_pair's_order": {"agree": 3, "disagree": 0}, "mean_difference": 0.46, "mean_absolute_difference_as_percent_of_the_mean_size": 17.7, "mean_absolute_difference_in_changes_between_members_as_percent_of_their_mean_size": 3.6}, "RPBE-D3 against r²SCAN+rVV10": {"on_each_member's_sign": {"agree": 3, "disagree": 0}, "on_each_pair's_order": {"agree": 3, "disagree": 0}, "mean_difference": 0.787, "mean_absolute_difference_as_percent_of_the_mean_size": 30.3, "mean_absolute_difference_in_changes_between_members_as_percent_of_their_mean_size": 15.0}, "HSE06-D3 against r²SCAN+rVV10": {"on_each_member's_sign": {"agree": 3, "disagree": 0}, "on_each_pair's_order": {"agree": 3, "disagree": 0}, "mean_difference": -0.0767, "mean_absolute_difference_as_percent_of_the_mean_size": 2.9, "mean_absolute_difference_in_changes_between_members_as_percent_of_their_mean_size": 4.5}, "ωB97M-V against r²SCAN+rVV10": {"on_each_member's_sign": {"agree": 3, "disagree": 0}, "on_each_pair's_order": {"agree": 3, "disagree": 0}, "mean_difference": 0.15, "mean_absolute_difference_as_percent_of_the_mean_size": 6.8, "mean_absolute_difference_in_changes_between_members_as_percent_of_their_mean_size": 20.2}}}]}